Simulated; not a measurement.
{"formula": "Ra2Mn3Bi2O2", "space_group": "I4/mmm", "property": "magnetic ground state among collinear orders", "method": {"name": "r²SCAN", "program": "dft", "known_error": "On metals of V to Ni other than oxides and halides in our tests, it told rightly whether a magnet has a net moment or is an antiferromagnet in 82 of 96, made strong magnets' net moments 14% too large on average, and gave moments to 13 of 22 that have no magnetic order."}, "notes": ["The moments are spins alone, and a site's is that within a sphere whose radius is about 0.4 of its atom's shortest bond.", "A label such as Mn1 counts that element's sites, in the structure's order.", "The values with spin–orbit coupling rest on a further run, with no atom moved and the spins started along c. All the others leave it out.", "Nearly all the compounds of Ra from which the hull is built are copies of like elements' compounds, so a missing competing phase is likelier than usual.", "Plain r²SCAN's moments in the antiferromagnetic metals that we tested were about right where the measured ones are large, but 1 to 2 μB too high where those are about 2 μB or less. Plain r²SCAN also gives moments, small or large, to many metals that have no magnetic order.", "r²SCAN's large moments on Mn made several metals' volumes over 5% too large in our tests."], "caution": "Some of these results are doubtful; see the notes after them.", "values": {"magnetic_order": "antiferromagnetic", "kind_of_order_is_decided_in_this_method": true, "net_moment_μB_per_formula_unit": 0.0, "site_moments_μB": {"Mn1": [4.17, -4.17], "Mn2": [4.22, -4.22], "O": [0.08, -0.08]}, "with_spin_orbit": {"sizes_of_spin_moments_μB": {"Mn": 4.2}}, "without_it_on_the_same_k_points": {"sizes_of_spin_moments_μB": {"Mn": 4.2}}, "list_of_orders": [{"order": "the ground state's order (spins opposed in all of the Mn2–Mn2 pairs at 3.15 Å, none of the Mn1–Mn1 pairs at 4.45 Å and half of the Mn1–Mn2 pairs at 5.99 Å)", "energy_meV_per_magnetic_atom": -211}, {"order": "spins opposed in half of the Mn2–Mn2 pairs at 3.15 Å, all of the Mn1–Mn1 pairs at 4.45 Å and half of the Mn1–Mn2 pairs at 5.99 Å", "energy_meV_per_magnetic_atom": -167}, {"order": "spins opposed in half of the Mn2–Mn2 pairs at 3.15 Å, half of the Mn1–Mn1 pairs at 4.45 Å and 3/4 of the Mn1–Mn2 pairs at 5.99 Å", "energy_meV_per_magnetic_atom": -147}, {"order": "parallel spins", "energy_meV_per_magnetic_atom": 0}]}, "structure": {"cell": {"a": 4.431, "c": 22.046}, "sites": [["Ra", "4e", 0, 0, 0.4185], ["Mn", "2a", 0, 0, 0], ["Mn", "4d", 0, 0.5, 0.25], ["Bi", "4e", 0, 0, 0.1711], ["O", "4c", 0, 0.5, 0]], "relaxed_in": "r²SCAN", "starting_structure": "a guess, made by putting other elements into a known structure and scaling its cell"}, "ground_state": {"method": "r²SCAN", "program": "dft", "energy_above_hull_meV_per_atom": 54}, "notes_on_the_results": {"notes": ["By their coarse meshes of k-points, the list's energies can be several meV off.", "Spins are opposed in all of the Mn2–Mn2 pairs at 3.13 Å and in none of the Mn1–Mn1 pairs at 4.43 Å. The spins form alternating (100) layers, 2.2 Å apart. The pairs that O bridges at over 140° are Mn–O–Mn at 4.43 Å (180°), all parallel.", "This is the lowest state found from seven collinear starts. The list's distances and energies, per Mn, are from rougher runs with fewer k-points, on the structure relaxed from parallel spins. With the two compared states relaxed and with the full k-points, this state lies 219 meV per Mn below parallel spins. The list leaves out further states, from −138 up.", "The ground state's bands, in r²SCAN, touch or overlap only slightly, and that functional can close a real gap."]}}